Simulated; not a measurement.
{"formula": "Y11Ir5O28", "space_group": "P1", "property": "magnetic ground state among collinear orders", "method": {"name": "r²SCAN", "program": "The DFT code, and the DFT code for spin–orbit coupling, in r²SCAN's locally collinear form", "known_error": "On oxides and halides that come out as metals without a U in our tests, it told rightly whether a magnet has a net moment or is an antiferromagnet in 25 of 44, and gave moments to 32 of 38 that have no magnetic order. Its competing phases and elements may have used any of our builds. Put on one zero, their energies agreed within 0.13 meV per atom in nine of ten, but about one magnetic run in fifty ended in another state."}, "notes": ["The moments are spins alone, and a site's is that within a sphere whose radius is about 0.4 of its atom's shortest bond. That holds only a third to three quarters of a 4d or 5d ion's spin.", "A label such as Ir1 counts that element's sites, in the structure's order.", "The values with spin–orbit coupling rest on a further run, with no atom moved and the spins started along c. All the others leave it out.", "Without a U, r²SCAN can turn an insulating oxide or halide with moments into a metal.", "The magnetic orders were compared without spin–orbit coupling, which is strong on Ir, and can change which is lowest.", "r²SCAN can give a metal moments that are too large, or that the real one lacks, and can choose the wrong order."], "caution": "Some of these results are doubtful; see the notes after them.", "values": {"magnetic_order": "ferrimagnetic", "kind_of_order_is_decided_in_this_method": false, "net_moment_μB_per_formula_unit": 2.0, "magnetisation_T": 0.042, "site_moments_μB": {"Ir1": 0.64, "Ir2": 0.75, "Ir3": -0.43, "Ir4": -0.77, "Ir5": 0.7, "O1": 0.07, "O2": -0.08, "O3": 0.1, "O4": 0.07, "O5": 0.1, "O10": 0.07, "O11": 0.09, "O13": -0.1, "O14": 0.07, "O15": 0.06, "O16": 0.09, "O19": -0.11, "O22": -0.03, "O24": -0.09, "O26": 0.16, "O27": 0.07, "O28": 0.08}, "spin_polarisation_at_fermi_level_percent": -84, "whole_band_gap_of_the_insulating_spin_eV": 0.32, "with_spin_orbit": {"sizes_of_spin_moments_μB": {"Ir": {"from": 0.33, "to": 0.66}, "O": {"from": 0.0, "to": 0.14}}, "net_spin_moment_μB_per_formula_unit": 1.78}, "without_it_on_the_same_k_points": {"sizes_of_spin_moments_μB": {"Ir": {"from": 0.44, "to": 0.78}, "O": {"from": 0.0, "to": 0.16}}, "net_spin_moment_μB_per_formula_unit": 2.0}, "list_of_orders": [{"order": "spins opposed in all of the Ir1–Ir3 pairs at 3.59 Å, all of the Ir3–Ir5 pairs at 3.60 Å, none of the Ir3–Ir4 pairs at 3.63 Å, all of the Ir4–Ir5 pairs at 3.64 Å, all of the Ir1–Ir2 pairs at 3.68 Å, none of the Ir1–Ir3 pairs at 6.37 Å and none of the Ir2–Ir4 pairs at 6.42 Å", "energy_meV_per_magnetic_atom": -3.0}, {"order": "the ground state's order (spins opposed in all of the Ir1–Ir3 pairs at 3.59 Å, all of the Ir3–Ir5 pairs at 3.60 Å, none of the Ir3–Ir4 pairs at 3.63 Å, all of the Ir4–Ir5 pairs at 3.64 Å, none of the Ir1–Ir2 pairs at 3.68 Å, all of the Ir1–Ir3 pairs at 6.37 Å and all of the Ir2–Ir4 pairs at 6.42 Å)", "energy_meV_per_magnetic_atom": -2.7}, {"order": "spins opposed in all of the Ir1–Ir3 pairs at 3.59 Å, all of the Ir3–Ir5 pairs at 3.60 Å, none of the Ir3–Ir4 pairs at 3.63 Å, all of the Ir4–Ir5 pairs at 3.64 Å, all of the Ir1–Ir2 pairs at 3.68 Å, none of the Ir1–Ir3 pairs at 6.37 Å and all of the Ir2–Ir4 pairs at 6.42 Å", "energy_meV_per_magnetic_atom": -2.6}, {"order": "spins opposed in all of the Ir1–Ir3 pairs at 3.59 Å, all of the Ir3–Ir5 pairs at 3.60 Å, all of the Ir3–Ir4 pairs at 3.63 Å, none of the Ir4–Ir5 pairs at 3.64 Å, none of the Ir1–Ir2 pairs at 3.68 Å, all of the Ir1–Ir3 pairs at 6.37 Å and none of the Ir2–Ir4 pairs at 6.42 Å", "energy_meV_per_magnetic_atom": 0}]}, "structure": {"cell": {"a": 6.387, "b": 7.31, "c": 12.707, "alpha": 106.58, "beta": 100.14, "gamma": 89.99}, "sites": [["Y", "1a", 0, 0, 0], ["Y", "1a", 0.004, 0.0183, 0.5224], ["Y", "1a", 0.0358, 0.5139, 0.033], ["Y", "1a", 0.0406, 0.503, 0.5093], ["Y", "1a", 0.2416, 0.884, 0.7654], ["Y", "1a", 0.3026, 0.3872, 0.7637], ["Y", "1a", 0.503, 0.7653, 0.0247], ["Y", "1a", 0.5197, 0.2618, 0.5149], ["Y", "1a", 0.521, 0.2606, 0.0168], ["Y", "1a", 0.74, 0.1362, 0.2707], ["Y", "1a", 0.801, 0.6356, 0.2671], ["Ir", "1a", 0.2757, 0.8843, 0.2713], ["Ir", "1a", 0.2759, 0.3864, 0.2687], ["Ir", "1a", 0.5211, 0.762, 0.5165], ["Ir", "1a", 0.7647, 0.1333, 0.7635], ["Ir", "1a", 0.7666, 0.6353, 0.762], ["O", "1a", 0.0443, 0.5864, 0.7085], ["O", "1a", 0.0491, 0.1411, 0.7217], ["O", "1a", 0.1634, 0.6153, 0.2303], ["O", "1a", 0.1811, 0.8341, 0.1081], ["O", "1a", 0.181, 0.273, 0.108], ["O", "1a", 0.225, 0.2816, 0.5741], ["O", "1a", 0.2427, 0.8009, 0.577], ["O", "1a", 0.3119, 0.9788, 0.9471], ["O", "1a", 0.3188, 0.4734, 0.9483], ["O", "1a", 0.3693, 0.5041, 0.4318], ["O", "1a", 0.3837, 0.1591, 0.3144], ["O", "1a", 0.4083, 0.9288, 0.4273], ["O", "1a", 0.483, 0.1298, 0.8025], ["O", "1a", 0.489, 0.6815, 0.8112], ["O", "1a", 0.5575, 0.8411, 0.2261], ["O", "1a", 0.5579, 0.3891, 0.2272], ["O", "1a", 0.6315, 0.5966, 0.6071], ["O", "1a", 0.6615, 0.3624, 0.7196], ["O", "1a", 0.6734, 0.0173, 0.6014], ["O", "1a", 0.7174, 0.0405, 0.0849], ["O", "1a", 0.7235, 0.5484, 0.0842], ["O", "1a", 0.7987, 0.7205, 0.4557], ["O", "1a", 0.8191, 0.2401, 0.4604], ["O", "1a", 0.8502, 0.2418, 0.9263], ["O", "1a", 0.8753, 0.9037, 0.8002], ["O", "1a", 0.8819, 0.6758, 0.9173], ["O", "1a", 0.9914, 0.3816, 0.3125], ["O", "1a", 0.9966, 0.9339, 0.3222]], "relaxed_in": "r²SCAN", "starting_structure": "a guess, made by putting other elements into another crystal's structure, and relaxing or resizing it with learned potentials"}, "ground_state": {"method": "r²SCAN", "program": "The DFT code, and the DFT code for spin–orbit coupling, in r²SCAN's locally collinear form", "energy_above_hull_meV_per_atom": 7}, "notes_on_the_results": {"notes": ["By their coarse meshes of k-points, the list's energies can be several meV off.", "The polarisation is averaged over about 0.1 eV, and is negative since it favours the minority spin.", "The magnetic order is undecided, since the lowest states are too close to rank with confidence. One of them has opposed spins and no net moment, and the values are for another. Spins are opposed in all of the Ir1–Ir3 pairs at 3.58 Å and in all of the Ir3–Ir5 pairs at 3.60 Å.", "No state is clearly lower than this one, of those found from 42 collinear starts. The list's distances and energies, per Ir, are from rougher runs with fewer k-points, on the structure relaxed from parallel spins. With the two compared states relaxed and with the full k-points, this state lies 6.1 meV per Ir below the state that parallel spins led to. The order that is lowest in the list has no final run to set against this one, so the pattern of the opposed spins is in doubt. Some spins of a parallel start turned over by themselves, so there is no relaxed parallel state to compare with. The list leaves out further states, from −2.6 up.", "It is a half-metal, with its gap in the majority spin. The polarisation's average reaches an edge of that gap, so the polarisation isn't a half-metal's 100% in the other spin, and the crystal may only be near one.", "With the coupling, single spins ended up to 16° from their starting order and axis, so its changes include that. The spins' common axis was held where it started, and another may be lower in energy.", "With spin–orbit coupling, Ir's spin density can point many ways within each atom, and r²SCAN has no unique form for that. The run with it takes the locally collinear form, which follows the spin's direction at each point. The gap and Ir's spin can depend strongly on that choice, and on the code. The projected form, which is the DFT code's default and takes only the spin along one axis, tends to give narrower gaps, and the multicollinear form wider ones. None is known to be the most accurate.", "The integral of the spin density's size, whatever its direction, is 6.11 μB per formula unit with the coupling and 6.98 without it."]}}